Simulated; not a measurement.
{"series": "Reactions of Pt(acac)2 in the gas: exchange at Pt–acac", "what_changes": "the other molecule", "about": "These values are gathered from the members' own records, and the series may have further members that aren't given here. A pair of members is compared in the methods that have both. The methods disagree on it if two put it in opposite orders, each by more than any stated margin, and it's otherwise too close to tell if one is within that margin. Signs are counted likewise. A percentage is null where the mean size is within the margin. Agreement between methods doesn't show that they're right.", "quantities": [{"quantity": "the reaction's enthalpy at 298 K, in kJ/mol", "methods_and_checks": ["Single points in def2-TZVPD in PySCF, on ωB97X-D3(BJ) structures (or in a few cases ωB97X-V's) that the learned potential OrbMol-v2 proposed, with harmonic thermal terms. Each is one reaction of free molecules in the gas, which was listed by rule, and the pair may react faster in another way. Against measurements on small molecules, ωB97M-V missed three of our five marks. Its reaction enthalpies are off by 7 kJ/mol on average (8%) in 27 cases with no transition metal, which passed, and by 20 (24%) in 14 with one, which missed. Its 16 rates of abstraction are off threefold on average, which passed. Its 12 other rates are off twentyfold, and their changes between like cases by 106%, which missed. The worst are its only two of transition metals: Ti(NMe2)4 with NH3 is ten million times too slow, for no known reason, and Fe(CO)4 with H2, which changes spin, 20,000 times too fast. Its 20 activation energies are off by 7 kJ/mol (42%), which missed. In that order CCSD(T), which lacks that Ti case, is off by 6%, 16%, elevenfold, eightfold and 21%. Four more cases have no calculated rate. Nearly all the rates are of silanes and germanes, and none is of Mo, W, Ru, Rh or Ir, nor of an exchange between centres, a silylation, an addition to an oxo or a transfer of O."], "members": [{"member": "Pt(acac)2 + (CH3)2NNH2 → Pt(CH3N(CH3)NH)(acac) + Hacac (acac is acetylacetonate, C5H7O2)", "note": "Its own record has doubts.", "ωB97M-V": 55.5, "PW6B95-D3(BJ)": 53.6, "PBE0-D3(BJ)": 51.7, "r²SCAN-D4": 56.4}, {"member": "Pt(acac)2 + (CH3)3CNH2 → Pt((CH3)3CNH)(acac) + Hacac (acac is acetylacetonate, C5H7O2)", "note": "Its own record has doubts.", "ωB97M-V": 150.4, "PW6B95-D3(BJ)": 141.2, "PBE0-D3(BJ)": 138.2, "r²SCAN-D4": 136.5}, {"member": "Pt(acac)2 + Al(C2H5)3 → Pt(C2H5)(acac) + Al(C2H5)2(acac) (acac is acetylacetonate, C5H7O2)", "note": "Its own record has doubts.", "ωB97M-V": -150.1, "PW6B95-D3(BJ)": -152.2, "PBE0-D3(BJ)": -146.6, "r²SCAN-D4": -146.4}, {"member": "Pt(acac)2 + Al(CH3)2Cl → Pt(acac)Cl + Al(acac)(CH3)2 (acac is acetylacetonate, C5H7O2)", "note": "Its own record has doubts.", "ωB97M-V": 12.7, "PW6B95-D3(BJ)": 15.3, "PBE0-D3(BJ)": 22.1, "r²SCAN-D4": 36.5}, {"member": "Pt(acac)2 + AlCl3 → Pt(acac)Cl + Al(acac)Cl2 (acac is acetylacetonate, C5H7O2)", "note": "Its own record has doubts.", "ωB97M-V": -30.6, "PW6B95-D3(BJ)": -28.0, "PBE0-D3(BJ)": -22.2, "r²SCAN-D4": -6.5}, {"member": "Pt(acac)2 + AlH(CH3)2 → PtH(acac) + Al(acac)(CH3)2 (acac is acetylacetonate, C5H7O2)", "note": "Its own record has doubts.", "ωB97M-V": -102.6, "PW6B95-D3(BJ)": -98.5, "PBE0-D3(BJ)": -93.5, "r²SCAN-D4": -83.2}, {"member": "Pt(acac)2 + AlH3 → PtH(acac) + AlH2(acac) (acac is acetylacetonate, C5H7O2)", "note": "Its own record has doubts.", "ωB97M-V": -101.6, "PW6B95-D3(BJ)": -99.4, "PBE0-D3(BJ)": -94.2, "r²SCAN-D4": -83.9}, {"member": "Pt(acac)2 + AlI3 → Pt(acac)I + Al(acac)I2 (acac is acetylacetonate, C5H7O2)", "note": "Its own record has doubts.", "ωB97M-V": -68.9, "PBE0-D3(BJ)": -55.0, "r²SCAN-D4": -41.5}, {"member": "Pt(acac)2 + BCl3 → Pt(acac)Cl + BCl2OC(CH3)(CHC(CH3)(O)) (acac is acetylacetonate, C5H7O2)", "note": "Its own record has doubts.", "ωB97M-V": 8.5, "PW6B95-D3(BJ)": 16.4, "PBE0-D3(BJ)": 18.6, "r²SCAN-D4": 40.2}, {"member": "Pt(acac)2 + BH3 → PtH(acac) + BH2OC(CH3)(CHC(CH3)(O)) (acac is acetylacetonate, C5H7O2)", "note": "Its own record has doubts.", "ωB97M-V": -20.0, "PW6B95-D3(BJ)": -21.1, "PBE0-D3(BJ)": -19.6, "r²SCAN-D4": 0.9}, {"member": "Pt(acac)2 + CH3CH(CH3)OH → Pt(CH3CH(CH3)O)(acac) + Hacac (acac is acetylacetonate, C5H7O2)", "note": "Its own record has doubts.", "ωB97M-V": 156.1, "PBE0-D3(BJ)": 150.6, "r²SCAN-D4": 153.5}, {"member": "Pt(acac)2 + CH3OH → Pt(CH3O)(acac) + Hacac (acac is acetylacetonate, C5H7O2)", "note": "Its own record has doubts.", "ωB97M-V": 198.5, "PW6B95-D3(BJ)": 196.5, "PBE0-D3(BJ)": 195.9, "r²SCAN-D4": 195.2}, {"member": "Pt(acac)2 + H2O2 → Pt(acac)(OOH) + Hacac (acac is acetylacetonate, C5H7O2)", "note": "Its own record has doubts.", "ωB97M-V": 127.7, "PW6B95-D3(BJ)": 125.5, "PBE0-D3(BJ)": 129.0, "r²SCAN-D4": 124.7}, {"member": "Pt(acac)2 + HCOOH → Pt(HCOO)(acac) + Hacac (acac is acetylacetonate, C5H7O2)", "note": "Its own record has doubts.", "ωB97M-V": 56.1, "PBE0-D3(BJ)": 58.4, "r²SCAN-D4": 58.6}, {"member": "Pt(acac)2 + HCl → Pt(acac)Cl + Hacac (acac is acetylacetonate, C5H7O2)", "ωB97M-V": 105.5, "PW6B95-D3(BJ)": 108.4, "PBE0-D3(BJ)": 107.5, "r²SCAN-D4": 129.0}, {"member": "Pt(acac)2 + HI → Pt(acac)I + Hacac (acac is acetylacetonate, C5H7O2)", "note": "Its own record has doubts.", "ωB97M-V": 71.0, "PBE0-D3(BJ)": 69.7, "r²SCAN-D4": 95.0}, {"member": "Pt(acac)2 + HN(CH3)2 → Pt(N(CH3)2)(acac) + Hacac (acac is acetylacetonate, C5H7O2)", "note": "Its own record has doubts.", "ωB97M-V": 145.3, "PBE0-D3(BJ)": 132.2, "r²SCAN-D4": 126.7}, {"member": "Pt(acac)2 + N2H4 → Pt(NH2NH)(acac) + Hacac (acac is acetylacetonate, C5H7O2)", "note": "Its own record has doubts.", "ωB97M-V": 67.9, "PW6B95-D3(BJ)": 65.0, "PBE0-D3(BJ)": 63.0, "r²SCAN-D4": 68.9}, {"member": "Pt(acac)2 + Si2H6 → Pt(SiH3)(acac) + SiH3OC(CH3)(CHC(CH3)(O)) (acac is acetylacetonate, C5H7O2)", "note": "Its own record has doubts.", "ωB97M-V": 49.1, "PW6B95-D3(BJ)": 58.6, "PBE0-D3(BJ)": 69.3, "r²SCAN-D4": 78.7}, {"member": "Pt(acac)2 + Si2H6 → PtH(acac) + CH3C(O)CHC(CH3)OSiH2SiH3 (acac is acetylacetonate, C5H7O2)", "note": "Its own record has doubts.", "ωB97M-V": 119.5, "PW6B95-D3(BJ)": 126.1, "PBE0-D3(BJ)": 134.0, "r²SCAN-D4": 153.1}, {"member": "Pt(acac)2 + SiCl4 → Pt(acac)Cl + SiCl3OC(CH3)(CHC(CH3)(O)) (acac is acetylacetonate, C5H7O2)", "note": "Its own record has doubts.", "ωB97M-V": 124.1, "PW6B95-D3(BJ)": 127.2, "PBE0-D3(BJ)": 135.5, "r²SCAN-D4": 153.3}, {"member": "Pt(acac)2 + SiH(CH3)3 → PtH(acac) + Si(CH3)3(OC(CH3)(CHC(CH3)(O))) (acac is acetylacetonate, C5H7O2)", "note": "Its own record has doubts.", "ωB97M-V": 101.5, "PW6B95-D3(BJ)": 109.7, "PBE0-D3(BJ)": 114.4, "r²SCAN-D4": 133.2}, {"member": "Pt(acac)2 + SiH2Cl2 → Pt(SiHCl2)(acac) + Hacac (acac is acetylacetonate, C5H7O2)", "note": "Its own record has doubts.", "ωB97M-V": 45.5, "PBE0-D3(BJ)": 36.2, "r²SCAN-D4": 47.6}, {"member": "Pt(acac)2 + SiH2Cl2 → Pt(acac)Cl + SiH2ClOC(CH3)(CHC(CH3)(O)) (acac is acetylacetonate, C5H7O2)", "ωB97M-V": 119.0, "PW6B95-D3(BJ)": 121.9, "PBE0-D3(BJ)": 129.8, "r²SCAN-D4": 148.3}, {"member": "Pt(acac)2 + SiH2Cl2 → PtH(acac) + SiHCl2OC(CH3)(CHC(CH3)(O)) (acac is acetylacetonate, C5H7O2)", "note": "Its own record has doubts.", "ωB97M-V": 79.0, "PW6B95-D3(BJ)": 85.4, "PBE0-D3(BJ)": 91.1, "r²SCAN-D4": 107.0}, {"member": "Pt(acac)2 + SiH2I2 → Pt(acac)I + SiH2IOC(CH3)(CHC(CH3)(O)) (acac is acetylacetonate, C5H7O2)", "note": "Its own record has doubts.", "ωB97M-V": 68.1, "PBE0-D3(BJ)": 81.4, "r²SCAN-D4": 98.0}, {"member": "Pt(acac)2 + SiH3N(CH3)2 → Pt(N(CH3)2)(acac) + SiH3OC(CH3)(CHC(CH3)(O)) (acac is acetylacetonate, C5H7O2)", "note": "Its own record has doubts.", "ωB97M-V": 149.8, "PBE0-D3(BJ)": 145.1, "r²SCAN-D4": 138.0}, {"member": "Pt(acac)2 + SiH4 → Pt(SiH3)(acac) + Hacac (acac is acetylacetonate, C5H7O2)", "note": "Its own record has doubts.", "ωB97M-V": 97.8, "PW6B95-D3(BJ)": 100.2, "PBE0-D3(BJ)": 92.2, "r²SCAN-D4": 110.5}, {"member": "Pt(acac)2 + SiHCl3 → Pt(SiCl3)(acac) + Hacac (acac is acetylacetonate, C5H7O2)", "note": "Its own record has doubts.", "ωB97M-V": 42.6, "PW6B95-D3(BJ)": 35.7, "PBE0-D3(BJ)": 32.3, "r²SCAN-D4": 44.0}, {"member": "Pt(acac)2 + TiCl4 → Pt(acac)Cl + Ti(acac)Cl3 (acac is acetylacetonate, C5H7O2)", "note": "Its own record has doubts.", "ωB97M-V": 76.9, "PW6B95-D3(BJ)": 80.6, "PBE0-D3(BJ)": 86.3, "r²SCAN-D4": 103.6}, {"member": "Pt(acac)2 + Zn(C2H5)2 → Pt(C2H5)(acac) + Zn(C2H5)(acac) (acac is acetylacetonate, C5H7O2)", "note": "Its own record has doubts.", "ωB97M-V": -29.0, "PW6B95-D3(BJ)": -30.4, "PBE0-D3(BJ)": -27.8, "r²SCAN-D4": -23.9}], "agreement": {"margin": 4.0, "all methods": {"on_each_member's_sign": {"agree": 30, "disagree": 0, "too_close_to_tell": 1}, "on_each_pair's_order": {"agree": 423, "disagree": 17, "too_close_to_tell": 25}}, "PBE0-D3(BJ) against ωB97M-V": {"on_each_member's_sign": {"agree": 31, "disagree": 0}, "on_each_pair's_order": {"agree": 436, "disagree": 4, "too_close_to_tell": 25}, "mean_difference": 3.24, "mean_absolute_difference_as_percent_of_the_mean_size": 9.0, "mean_absolute_difference_in_changes_between_members_as_percent_of_their_mean_size": 10.8}, "r²SCAN-D4 against ωB97M-V": {"on_each_member's_sign": {"agree": 30, "disagree": 0, "too_close_to_tell": 1}, "on_each_pair's_order": {"agree": 425, "disagree": 17, "too_close_to_tell": 23}, "mean_difference": 13.8, "mean_absolute_difference_as_percent_of_the_mean_size": 19.5, "mean_absolute_difference_in_changes_between_members_as_percent_of_their_mean_size": 18.7}, "PW6B95-D3(BJ) against ωB97M-V": {"on_each_member's_sign": {"agree": 23, "disagree": 0}, "on_each_pair's_order": {"agree": 241, "disagree": 1, "too_close_to_tell": 11}, "mean_difference": 1.54, "mean_absolute_difference_as_percent_of_the_mean_size": 4.8, "mean_absolute_difference_in_changes_between_members_as_percent_of_their_mean_size": 5.4}}}, {"quantity": "the enthalpy of the fastest path's highest saddle over the free reactants at 298 K, in kJ/mol", "methods_and_checks": ["Single points in def2-TZVPD in PySCF, on ωB97X-D3(BJ) structures (or in a few cases ωB97X-V's) that the learned potential OrbMol-v2 proposed, with harmonic thermal terms. Each is one reaction of free molecules in the gas, which was listed by rule, and the pair may react faster in another way. Against measurements on small molecules, ωB97M-V missed three of our five marks. Its reaction enthalpies are off by 7 kJ/mol on average (8%) in 27 cases with no transition metal, which passed, and by 20 (24%) in 14 with one, which missed. Its 16 rates of abstraction are off threefold on average, which passed. Its 12 other rates are off twentyfold, and their changes between like cases by 106%, which missed. The worst are its only two of transition metals: Ti(NMe2)4 with NH3 is ten million times too slow, for no known reason, and Fe(CO)4 with H2, which changes spin, 20,000 times too fast. Its 20 activation energies are off by 7 kJ/mol (42%), which missed. In that order CCSD(T), which lacks that Ti case, is off by 6%, 16%, elevenfold, eightfold and 21%. Four more cases have no calculated rate. Nearly all the rates are of silanes and germanes, and none is of Mo, W, Ru, Rh or Ir, nor of an exchange between centres, a silylation, an addition to an oxo or a transfer of O."], "members": [{"member": "Pt(acac)2 + (CH3)2NNH2 → Pt(CH3N(CH3)NH)(acac) + Hacac (acac is acetylacetonate, C5H7O2)", "note": "Its own record has doubts.", "ωB97M-V": 87.8, "PBE0-D3(BJ)": 83.6, "r²SCAN-D4": 75.1}, {"member": "Pt(acac)2 + (CH3)3CNH2 → Pt((CH3)3CNH)(acac) + Hacac (acac is acetylacetonate, C5H7O2)", "note": "Its own record has doubts.", "ωB97M-V": 80.5, "PW6B95-D3(BJ)": 82.9, "PBE0-D3(BJ)": 77.9, "r²SCAN-D4": 74.5}, {"member": "Pt(acac)2 + Al(C2H5)3 → Pt(C2H5)(acac) + Al(C2H5)2(acac) (acac is acetylacetonate, C5H7O2)", "note": "Its own record has doubts.", "ωB97M-V": 13.3, "PBE0-D3(BJ)": 21.8, "r²SCAN-D4": 17.1}, {"member": "Pt(acac)2 + Al(CH3)2Cl → Pt(acac)Cl + Al(acac)(CH3)2 (acac is acetylacetonate, C5H7O2)", "note": "Its own record has doubts.", "ωB97M-V": -18.9, "PW6B95-D3(BJ)": -13.9, "PBE0-D3(BJ)": -9.7, "r²SCAN-D4": -11.5}, {"member": "Pt(acac)2 + AlCl3 → Pt(acac)Cl + Al(acac)Cl2 (acac is acetylacetonate, C5H7O2)", "note": "Its own record has doubts.", "ωB97M-V": 8.9, "PBE0-D3(BJ)": 17.4, "r²SCAN-D4": 18.7}, {"member": "Pt(acac)2 + AlH(CH3)2 → PtH(acac) + Al(acac)(CH3)2 (acac is acetylacetonate, C5H7O2)", "note": "Its own record has doubts.", "ωB97M-V": -22.9, "PW6B95-D3(BJ)": -20.4, "PBE0-D3(BJ)": -19.6, "r²SCAN-D4": -22.4}, {"member": "Pt(acac)2 + AlH3 → PtH(acac) + AlH2(acac) (acac is acetylacetonate, C5H7O2)", "note": "Its own record has doubts.", "ωB97M-V": -25.2, "PBE0-D3(BJ)": -23.7, "r²SCAN-D4": -27.6}, {"member": "Pt(acac)2 + AlI3 → Pt(acac)I + Al(acac)I2 (acac is acetylacetonate, C5H7O2)", "note": "Its own record has doubts.", "ωB97M-V": -65.1, "PBE0-D3(BJ)": -56.8, "r²SCAN-D4": -48.8}, {"member": "Pt(acac)2 + BCl3 → Pt(acac)Cl + BCl2OC(CH3)(CHC(CH3)(O)) (acac is acetylacetonate, C5H7O2)", "note": "Its own record has doubts.", "ωB97M-V": 19.3, "PW6B95-D3(BJ)": 30.0, "PBE0-D3(BJ)": 30.4, "r²SCAN-D4": 36.9}, {"member": "Pt(acac)2 + BH3 → PtH(acac) + BH2OC(CH3)(CHC(CH3)(O)) (acac is acetylacetonate, C5H7O2)", "note": "Its own record has doubts.", "ωB97M-V": 24.2, "PW6B95-D3(BJ)": 21.6, "PBE0-D3(BJ)": 21.8, "r²SCAN-D4": 22.8}, {"member": "Pt(acac)2 + CH3CH(CH3)OH → Pt(CH3CH(CH3)O)(acac) + Hacac (acac is acetylacetonate, C5H7O2)", "note": "Its own record has doubts.", "ωB97M-V": 94.7, "PW6B95-D3(BJ)": 102.4, "PBE0-D3(BJ)": 100.3, "r²SCAN-D4": 99.4}, {"member": "Pt(acac)2 + HCOOH → Pt(HCOO)(acac) + Hacac (acac is acetylacetonate, C5H7O2)", "note": "Its own record has doubts.", "ωB97M-V": 35.2, "PW6B95-D3(BJ)": 44.5, "PBE0-D3(BJ)": 44.9, "r²SCAN-D4": 44.8}, {"member": "Pt(acac)2 + HCl → Pt(acac)Cl + Hacac (acac is acetylacetonate, C5H7O2)", "ωB97M-V": 104.5, "PW6B95-D3(BJ)": 108.0, "PBE0-D3(BJ)": 101.1, "r²SCAN-D4": 96.9}, {"member": "Pt(acac)2 + HI → Pt(acac)I + Hacac (acac is acetylacetonate, C5H7O2)", "note": "Its own record has doubts.", "ωB97M-V": 88.9, "PBE0-D3(BJ)": 88.0, "r²SCAN-D4": 92.5}, {"member": "Pt(acac)2 + HN(CH3)2 → Pt(N(CH3)2)(acac) + Hacac (acac is acetylacetonate, C5H7O2)", "note": "Its own record has doubts.", "ωB97M-V": 85.6, "PW6B95-D3(BJ)": 94.8, "PBE0-D3(BJ)": 88.9, "r²SCAN-D4": 91.4}, {"member": "Pt(acac)2 + N2H4 → Pt(NH2NH)(acac) + Hacac (acac is acetylacetonate, C5H7O2)", "note": "Its own record has doubts.", "ωB97M-V": 72.5, "PBE0-D3(BJ)": 68.8, "r²SCAN-D4": 63.2}, {"member": "Pt(acac)2 + Si2H6 → PtH(acac) + CH3C(O)CHC(CH3)OSiH2SiH3 (acac is acetylacetonate, C5H7O2)", "note": "Its own record has doubts.", "ωB97M-V": 93.2, "PBE0-D3(BJ)": 90.3, "r²SCAN-D4": 87.1}, {"member": "Pt(acac)2 + SiCl4 → Pt(acac)Cl + SiCl3OC(CH3)(CHC(CH3)(O)) (acac is acetylacetonate, C5H7O2)", "note": "Its own record has doubts.", "ωB97M-V": 112.5, "PW6B95-D3(BJ)": 114.8, "PBE0-D3(BJ)": 121.6, "r²SCAN-D4": 125.3}, {"member": "Pt(acac)2 + SiH(CH3)3 → PtH(acac) + Si(CH3)3(OC(CH3)(CHC(CH3)(O))) (acac is acetylacetonate, C5H7O2)", "note": "Its own record has doubts.", "ωB97M-V": 99.4, "PBE0-D3(BJ)": 99.2, "r²SCAN-D4": 99.2}, {"member": "Pt(acac)2 + SiH2Cl2 → Pt(SiHCl2)(acac) + Hacac (acac is acetylacetonate, C5H7O2)", "note": "Its own record has doubts.", "ωB97M-V": 101.7, "PW6B95-D3(BJ)": 101.5, "PBE0-D3(BJ)": 94.2, "r²SCAN-D4": 89.4}, {"member": "Pt(acac)2 + SiH2Cl2 → Pt(acac)Cl + SiH2ClOC(CH3)(CHC(CH3)(O)) (acac is acetylacetonate, C5H7O2)", "ωB97M-V": 104.8, "PW6B95-D3(BJ)": 106.8, "PBE0-D3(BJ)": 110.8, "r²SCAN-D4": 113.7}, {"member": "Pt(acac)2 + SiH2Cl2 → PtH(acac) + SiHCl2OC(CH3)(CHC(CH3)(O)) (acac is acetylacetonate, C5H7O2)", "note": "Its own record has doubts.", "ωB97M-V": 101.6, "PBE0-D3(BJ)": 99.8, "r²SCAN-D4": 100.1}, {"member": "Pt(acac)2 + SiH2I2 → Pt(acac)I + SiH2IOC(CH3)(CHC(CH3)(O)) (acac is acetylacetonate, C5H7O2)", "note": "Its own record has doubts.", "ωB97M-V": 106.5, "PBE0-D3(BJ)": 109.9, "r²SCAN-D4": 114.6}, {"member": "Pt(acac)2 + SiH3N(CH3)2 → Pt(N(CH3)2)(acac) + SiH3OC(CH3)(CHC(CH3)(O)) (acac is acetylacetonate, C5H7O2)", "note": "Its own record has doubts.", "ωB97M-V": 138.0, "PBE0-D3(BJ)": 135.0, "r²SCAN-D4": 133.5}, {"member": "Pt(acac)2 + SiH4 → Pt(SiH3)(acac) + Hacac (acac is acetylacetonate, C5H7O2)", "note": "Its own record has doubts.", "ωB97M-V": 109.4, "PW6B95-D3(BJ)": 110.7, "PBE0-D3(BJ)": 105.0, "r²SCAN-D4": 101.8}, {"member": "Pt(acac)2 + SiHCl3 → Pt(SiCl3)(acac) + Hacac (acac is acetylacetonate, C5H7O2)", "note": "Its own record has doubts.", "ωB97M-V": 105.3, "PW6B95-D3(BJ)": 104.3, "PBE0-D3(BJ)": 97.8, "r²SCAN-D4": 91.1}, {"member": "Pt(acac)2 + Zn(C2H5)2 → Pt(C2H5)(acac) + Zn(C2H5)(acac) (acac is acetylacetonate, C5H7O2)", "note": "Its own record has doubts.", "ωB97M-V": 74.8, "PW6B95-D3(BJ)": 77.1, "PBE0-D3(BJ)": 83.0, "r²SCAN-D4": 76.1}], "agreement": {"margin": 4.0, "all methods": {"on_each_member's_sign": {"agree": 27, "disagree": 0}, "on_each_pair's_order": {"agree": 301, "disagree": 8, "too_close_to_tell": 42}}, "PBE0-D3(BJ) against ωB97M-V": {"on_each_member's_sign": {"agree": 27, "disagree": 0}, "on_each_pair's_order": {"agree": 311, "disagree": 4, "too_close_to_tell": 36}, "mean_difference": 1.9, "mean_absolute_difference_as_percent_of_the_mean_size": 7.0, "mean_absolute_difference_in_changes_between_members_as_percent_of_their_mean_size": 11.6}, "r²SCAN-D4 against ωB97M-V": {"on_each_member's_sign": {"agree": 27, "disagree": 0}, "on_each_pair's_order": {"agree": 303, "disagree": 7, "too_close_to_tell": 41}, "mean_difference": 0.904, "mean_absolute_difference_as_percent_of_the_mean_size": 9.8, "mean_absolute_difference_in_changes_between_members_as_percent_of_their_mean_size": 17.7}, "PW6B95-D3(BJ) against ωB97M-V": {"on_each_member's_sign": {"agree": 15, "disagree": 0}, "on_each_pair's_order": {"agree": 92, "disagree": 1, "too_close_to_tell": 12}, "mean_difference": 3.63, "mean_absolute_difference_as_percent_of_the_mean_size": 5.7, "mean_absolute_difference_in_changes_between_members_as_percent_of_their_mean_size": 8.7}}}]}